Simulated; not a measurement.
{"series": "Adsorption of ammonia and the primary amines, RNH2, on Si(100)-(2×1), with one H on each dimer atom, beyond DFT", "what_changes": "the group R", "about": "These values are gathered from the members' own records, and the series may have further members that aren't given here. A pair of members is compared in the methods that have both. The methods disagree on it if two put it in opposite orders, each by more than any stated margin, and it's otherwise too close to tell if one is within that margin. Signs are counted likewise. A percentage is null where the mean size is within the margin. Agreement between methods doesn't show that they're right.", "quantities": [{"quantity": "adsorption energy, in eV", "methods_and_checks": ["Plane-wave PAW DFT, with one adsorbate in a periodic slab's cell. A learned potential proposed the poses, r²SCAN+rVV10 relaxed the best, and the other functionals took its lowest structure, which they relaxed again on metals and left as it was elsewhere, so another form may be lower in them. Each value is for the lowest structure found in which the adsorbate stays whole, counted from the clean slab and the free adsorbate, and is negative for binding. A member that reacted in every start, or in effect in its lowest structure, is missing. Reactions weren't searched for and no barrier was calculated, so a member with no remark on a lower product may be only metastable too. Members can also differ in their cell, as each one's coverage shows, and unlike surfaces in their slab's thickness and in how fully they're ended. The methods beyond DFT are single points on r²SCAN+rVV10's structures. The RPA takes the whole slab and PBEsol's orbitals, and rSE adds renormalised single excitations. A CCSD(T)-corrected value is RPA+rSE's on the slab, or failing that r²SCAN+rVV10's, plus CCSD(T)'s difference from it on a capped cluster."], "members": [{"member": "NH3", "note": "0.8 per nm²; no bond to the surface; in r²SCAN+rVV10 its class is unchecked against measurements; in CCSD(T) its class is unchecked against measurements", "CCSD(T)-corrected": -0.25, "RPA+rSE": -0.28, "RPA": -0.18, "r²SCAN+rVV10": -0.26, "rev-vdW-DF2": -0.24, "RPBE-D3": -0.22, "HSE06-D3": -0.27, "ωB97M-V": -0.31}, {"member": "MeNH2", "note": "0.8 per nm²; no bond to the surface; in r²SCAN+rVV10 its class is unchecked against measurements; in CCSD(T) its class is unchecked against measurements", "CCSD(T)-corrected": -0.28, "RPA+rSE": -0.31, "RPA": -0.2, "r²SCAN+rVV10": -0.29, "rev-vdW-DF2": -0.27, "RPBE-D3": -0.26, "HSE06-D3": -0.29, "ωB97M-V": -0.34}, {"member": "aniline", "note": "0.8 per nm²; no bond to the surface; in r²SCAN+rVV10 its class is unchecked against measurements; in CCSD(T) its class is unchecked against measurements; a value beyond DFT has a doubt", "CCSD(T)-corrected": -0.37, "RPA+rSE": -0.36, "RPA": -0.3, "r²SCAN+rVV10": -0.38, "rev-vdW-DF2": -0.37, "RPBE-D3": -0.37, "HSE06-D3": -0.45, "ωB97M-V": -0.46}], "agreement": {"margin": 0.05, "all methods": {"on_each_member's_sign": {"agree": 3, "disagree": 0}, "on_each_pair's_order": {"agree": 1, "disagree": 0, "too_close_to_tell": 2}}, "RPA+rSE against CCSD(T)-corrected": {"on_each_member's_sign": {"agree": 3, "disagree": 0}, "on_each_pair's_order": {"agree": 1, "disagree": 0, "too_close_to_tell": 2}, "mean_difference": -0.0167, "mean_absolute_difference_as_percent_of_the_mean_size": 7.8, "mean_absolute_difference_in_changes_between_members_as_percent_of_their_mean_size": 33.3}, "RPA against CCSD(T)-corrected": {"on_each_member's_sign": {"agree": 3, "disagree": 0}, "on_each_pair's_order": {"agree": 2, "disagree": 0, "too_close_to_tell": 1}, "mean_difference": 0.0733, "mean_absolute_difference_as_percent_of_the_mean_size": 24.4, "mean_absolute_difference_in_changes_between_members_as_percent_of_their_mean_size": 8.3}, "r²SCAN+rVV10 against CCSD(T)-corrected": {"on_each_member's_sign": {"agree": 3, "disagree": 0}, "on_each_pair's_order": {"agree": 2, "disagree": 0, "too_close_to_tell": 1}, "mean_difference": -0.01, "mean_absolute_difference_as_percent_of_the_mean_size": 3.3, "mean_absolute_difference_in_changes_between_members_as_percent_of_their_mean_size": 0.0}, "rev-vdW-DF2 against CCSD(T)-corrected": {"on_each_member's_sign": {"agree": 3, "disagree": 0}, "on_each_pair's_order": {"agree": 2, "disagree": 0, "too_close_to_tell": 1}, "mean_difference": 0.00667, "mean_absolute_difference_as_percent_of_the_mean_size": 2.2, "mean_absolute_difference_in_changes_between_members_as_percent_of_their_mean_size": 8.3}, "RPBE-D3 against CCSD(T)-corrected": {"on_each_member's_sign": {"agree": 3, "disagree": 0}, "on_each_pair's_order": {"agree": 2, "disagree": 0, "too_close_to_tell": 1}, "mean_difference": 0.0167, "mean_absolute_difference_as_percent_of_the_mean_size": 5.6, "mean_absolute_difference_in_changes_between_members_as_percent_of_their_mean_size": 25.0}, "HSE06-D3 against CCSD(T)-corrected": {"on_each_member's_sign": {"agree": 3, "disagree": 0}, "on_each_pair's_order": {"agree": 2, "disagree": 0, "too_close_to_tell": 1}, "mean_difference": -0.0367, "mean_absolute_difference_as_percent_of_the_mean_size": 12.2, "mean_absolute_difference_in_changes_between_members_as_percent_of_their_mean_size": 58.3}, "ωB97M-V against CCSD(T)-corrected": {"on_each_member's_sign": {"agree": 3, "disagree": 0}, "on_each_pair's_order": {"agree": 2, "disagree": 0, "too_close_to_tell": 1}, "mean_difference": -0.07, "mean_absolute_difference_as_percent_of_the_mean_size": 23.3, "mean_absolute_difference_in_changes_between_members_as_percent_of_their_mean_size": 25.0}}}]}